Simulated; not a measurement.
{"property": "segregation of a dopant, solute or vacancy to a planar fault", "host": "GaN", "host_structure": "wurtzite", "fault": "inversion domain boundary of the type IDB* on (1 0 -1 0)", "guest": "Mg on a site of Ga, at a charge of −1", "series": ["Guests on sites of Ga at the inversion domain boundary of the type IDB* on (1 0 -1 0) in wurtzite GaN"], "definition": "A segregation energy is that of the cell with the guest at a site, less that with it at the reference, 7.4 Å from the fault's middle. A negative one means that the fault binds the guest. The two elements change places across the boundary, and one side is shifted by c/2, so that as built no like atoms bond. The cell has a uniform background of opposite charge, and no free carriers. The record is for this charge alone, which needn't be the stable one.", "method": "r²SCAN, with plane waves and PAW, in a fixed periodic cell of 288 sites, in which the faults lie 17 Å apart and the guest 9.6 Å from its images. The learned potential PET-MAD, which knows no charge, relaxed 24 starts, with the guest or its neighbours pushed off each site. r²SCAN relaxed every atom, from each ideal site, shaken and without symmetry. The plane waves faded out smoothly about a cutoff of 510 eV, with Gaussian smearing of 0.01 eV, and energies are taken to zero width. The k-mesh was 2×2×1, shifted off Γ. The DFT code's search for lower electronic states ran on each final structure, and included magnetic ones. HSE06 and PBEsol repeated the main sites as single points on r²SCAN's structures, at 480 and 480 eV. The structures were scaled by 1.000 for PBEsol, which brings the pure host to that functional's own volume. There is no spin–orbit coupling, and no vibration or temperature. Neighbours are listed out to 2.37 Å, or to 1.22 times the nearest one's distance if that is more.", "known_errors": "No segregation energy has been checked against a measurement. Wider or longer cells moved ten guests' energies by 0.003 eV (3%) on average, and at most by 0.019. A search with about three times the starts, and harder shakes, changed one of 32 cases drawn at random by over 0.01 eV: an interstitial H, by 0.08. None of those guests had a lone pair.", "segregation_energy_on_the_site_nearest_the_fault's_middle_eV": {"r2SCAN": -0.095, "HSE06": -0.092, "PBEsol": -0.092}, "agreement": "The methods agree on the sign. They span 0.003, or 3% of their mean size.", "sites": [{"height_ang": -0.98, "segregation_energy_eV": {"r2SCAN": -0.095, "HSE06": -0.092, "PBEsol": -0.092}, "r2SCAN": {"without_the_guest": {"neighbours_ang": "2 N at 1.928, 1 N at 1.948, 1 N at 1.982", "bader_charge_e": 1.67}, "neighbours_ang": "2 N at 2.013, 1 N at 2.033, 1 N at 2.096", "move_off_the_site_ang": 0.04, "bader_charge_e": 1.7, "gap_on_a_mesh_that_misses_the_band_edges_eV": 2.87}}, {"height_ang": -1.85, "segregation_energy_eV": {"r2SCAN": 0.094, "HSE06": 0.098, "PBEsol": 0.093}, "r2SCAN": {"without_the_guest": {"neighbours_ang": "2 N at 1.925, 1 N at 1.945, 1 N at 1.955", "bader_charge_e": 1.68}, "neighbours_ang": "2 N at 2.008, 1 N at 2.031, 1 N at 2.048", "move_off_the_site_ang": 0.01, "bader_charge_e": 1.7, "gap_on_a_mesh_that_misses_the_band_edges_eV": 2.86}}, {"height_ang": -3.71, "segregation_energy_eV": {"r2SCAN": -0.035}, "r2SCAN": {"without_the_guest": {"neighbours_ang": "2 N at 1.944, 2 N at 1.952", "bader_charge_e": 1.67}, "neighbours_ang": "2 N at 2.030, 2 N at 2.045", "move_off_the_site_ang": 0.03, "bader_charge_e": 1.7, "gap_on_a_mesh_that_misses_the_band_edges_eV": 2.9}}, {"height_ang": -4.61, "segregation_energy_eV": {"r2SCAN": 0.017}, "r2SCAN": {"without_the_guest": {"neighbours_ang": "3 N at 1.945, 1 N at 1.955", "bader_charge_e": 1.67}, "neighbours_ang": "2 N at 2.030, 1 N at 2.039, 1 N at 2.046", "move_off_the_site_ang": 0.02, "bader_charge_e": 1.7, "gap_on_a_mesh_that_misses_the_band_edges_eV": 2.9}}, {"height_ang": -6.46, "segregation_energy_eV": {"r2SCAN": -0.008}, "r2SCAN": {"without_the_guest": {"neighbours_ang": "3 N at 1.946, 1 N at 1.953", "bader_charge_e": 1.67}, "neighbours_ang": "2 N at 2.031, 1 N at 2.039, 1 N at 2.046", "move_off_the_site_ang": 0.02, "bader_charge_e": 1.7, "gap_on_a_mesh_that_misses_the_band_edges_eV": 2.91}}, {"height_ang": -7.37, "role": "the reference", "stands_at_eV": 0.0, "r2SCAN": {"without_the_guest": {"neighbours_ang": "3 N at 1.945, 1 N at 1.954", "bader_charge_e": 1.67}, "neighbours_ang": "2 N at 2.031, 1 N at 2.038, 1 N at 2.046", "move_off_the_site_ang": 0.02, "bader_charge_e": 1.7, "gap_on_a_mesh_that_misses_the_band_edges_eV": 2.91}}], "clean_fault_r2SCAN": {"energy_mJ_per_m2": 323, "expansion_along_the_normal_ang": 0.044, "volume_for_each_site_ang3": 11.41}, "perfect_crystal_r2SCAN": {"space_group": "P6_3mc (186)", "unstrained_cell_to_which_the_indices_refer": {"a_ang": 3.184, "b_ang": 3.184, "c_ang": 5.184, "alpha": 90.0, "beta": 90.0, "gamma": 120.0}, "bulk_modulus_at_fixed_shape_and_sites_GPa": 197, "unstrained_gap_eV": 2.37}, "structures_r2SCAN": {"about": "The atoms are those nearest the guest, in Å from it, with z along the fault's normal.", "cell_ang": [[9.551, 0.0, 0.0], [0.0, 10.369, 0.0], [0.0, 0.0, 33.174]], "at_a_height_of_-0.98_ang": ["Mg 0.000 0.000 0.000", "N -1.663 0.621 -0.948", "N 1.663 0.621 -0.948", "N 0.000 0.020 2.033", "N 0.000 -2.096 0.026", "Ga 0.000 -1.923 1.933", "Ga -1.603 2.525 -0.894", "Ga 1.603 2.525 -0.894", "N 0.000 3.164 -0.013", "Ga -1.602 -0.048 -2.729", "Ga 1.602 -0.048 -2.729", "Ga 3.175 -0.030 -0.022", "Ga -3.175 -0.030 -0.022", "Ga -1.577 -2.641 -0.866", "Ga 1.577 -2.641 -0.866", "Ga -1.584 0.651 2.832", "Ga 1.584 0.651 2.832"], "at_the_reference": ["Mg 0.000 0.000 0.000", "N 1.662 0.650 0.969", "N -1.662 0.650 0.969", "N 0.000 0.651 -1.932", "N 0.000 -2.046 0.001", "Ga -1.600 2.560 0.924", "Ga 1.601 2.560 0.923", "Ga 0.000 2.562 -1.846", "Ga -3.174 -0.009 0.018", "Ga 3.175 -0.009 0.018", "Ga -1.579 -0.010 -2.758", "Ga 1.580 -0.010 -2.758", "Ga 0.000 -2.612 -1.819", "Ga 1.603 -0.009 2.751", "Ga -1.602 -0.009 2.751", "Ga 1.578 -2.613 0.909", "Ga -1.577 -2.613 0.910", "N 0.000 3.207 0.001"]}, "run_times": ["r²SCAN relaxation of the perfect crystal, in the DFT code (4 atoms): 12 s on 8 vCPUs (AMD EPYC).", "a search of a boundary's structures on the learned potential PET-MAD (48 atoms): 48 s on 16 vCPUs (AMD EPYC).", "r²SCAN relaxation of a fault, with single points of it and of the perfect crystal, in the DFT code (48 atoms): 442 s on 16 vCPUs (AMD EPYC).", "a search of a guest's sites and forms on the learned potential PET-MAD (288 atoms): 167 s on 16 vCPUs (AMD EPYC).", "r²SCAN runs of the wide cell without a guest, in the DFT code, 2 runs (288 atoms): 55 to 311 s each on 16 vCPUs (AMD EPYC, Intel Xeon).", "r²SCAN relaxation and single point of a guest at one site, in the DFT code, 6 runs (288 atoms): 636 to 1,962 s each on 16 vCPUs (Intel Xeon).", "HSE06 single points on r²SCAN's structures, in the DFT code (288 atoms): 2,091 s on 32 vCPUs (AMD EPYC).", "PBEsol search for the perfect crystal's volume, in the DFT code (4 atoms): 4 s on 8 vCPUs (AMD EPYC).", "PBEsol single points on r²SCAN's structures, in the DFT code, 3 runs (288 atoms): 242 to 490 s each on 16 vCPUs (AMD EPYC 9755, Intel Xeon 6975P-C)."]}